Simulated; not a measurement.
{"formula": "CaMnSi", "space_group": "P4/nmm", "property": "band gap", "method": {"name": "HSE06, without phonons or spin–orbit coupling", "program": "dft", "known_error": "In our tests on 44 magnetic insulators of 3d metals, HSE06 missed the measured gap, mostly an edge of absorption, by 0.7 eV on average, and was usually too wide."}, "notes": ["Whether the gap is direct is judged in the zone of the magnetic cell, which is twice as large as the crystal's primitive cell and folds its bands.", "HSE06 can hold up moments and open a false gap in a compound that is really a metal, as many with one d electron or a mixed valence are.", "The remaining notes are on the crystal's structure and ground state.", "r²SCAN+rVV10 can choose the wrong magnetic order, or give one to a crystal that really has none."], "caution": "The crystal's structure or ground state is in some doubt; see the notes after the results.", "structure": {"origin_choice": 2, "cell": {"a": 4.182, "c": 7.035}, "sites": [["Ca", "2c", 0.25, 0.25, 0.3331], ["Mn", "2a", 0.75, 0.25, 0], ["Si", "2c", 0.25, 0.25, 0.7903]], "relaxed_in": "r²SCAN+rVV10", "starting_structure": "a guess, made by putting other elements into a known structure and scaling its cell"}, "values": {"band_gap_eV": 0.41, "gap_type": "indirect", "least_direct_gap_eV": 0.45}, "ground_state": {"method": "r²SCAN+rVV10", "program": "dft", "energy_above_hull_meV_per_atom": 0, "band_gap_eV": 0.09, "magnetic_order": "antiferromagnetic"}, "notes_on_the_results": {"notes": ["The remaining notes are on the crystal's structure and ground state.", "The crystal's strongest bonds, judged by their lengths, formed layers before its relaxation, and now form a three-dimensional network.", "Calculated moments can open a gap as narrow as this crystal's in one that is really a metal, as r²SCAN's do in TaSe₂, though a real gap may also be wider."]}, "run_times": {"this_property": ["HSE06 single point with band energies, 11 runs (12 atoms, 36 k-points, spin-polarised): from 29 s (bands at 2 k-points) to 42 s (bands at 6 k-points) on 16 vCPUs (AMD EPYC), summing to 6.9 min.", "HSE06 single point (12 atoms, 36 k-points, spin-polarised): 81 s on 16 vCPUs (AMD EPYC).", "Together these used 2.2 vCPU-hours."]}}